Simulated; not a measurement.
{"series": "Diffusion of the host's own atoms along the Σ3 (112)[1-10] symmetric tilt boundary of metals", "what_changes": "the host", "about": "These values are gathered from the members' own records, and the series may have further members that aren't given here. A pair of members is compared in the methods that have both. The methods disagree on it if two put it in opposite orders, each by more than any stated margin, and it's otherwise too close to tell if one is within that margin. Signs are counted likewise. A percentage is null where the mean size is within the margin. Agreement between methods doesn't show that they're right.", "quantities": [{"quantity": "activation energy in the easiest direction, in eV", "methods_and_checks": [{"for": ["Al (fcc)", "Cu (fcc)", "Nb (bcc)", "Mo (bcc)", "Rh (fcc)", "Ta (bcc)", "W (bcc)", "Ir (fcc)"], "about": "r²SCAN forms and saddles in the DFT code, from a learned potential's search, with the other methods as single points on those structures, scaled to their own lattices. They're at 0 K, with one defect in a small periodic cell. Each activation energy counts from the lowest state in its own cell, so a boundary that binds the mover can have a higher one than the crystal and still carry more. H, B, C, N and O were made to travel only as interstitials. This sort missed its lab check, of activation energies in metals. Differences between guests in one metal were off by 0.41 eV, or 148% of their measured size. Differences between metals' self-diffusion were off by 0.50 eV, or 54% of their measured size. Most guests' measurements are of the triple product, which includes segregation, and were compared with the route's top over the guest in the perfect crystal. The median of three of our higher-energy boundaries stood for a polycrystal. Each was taken in its easiest direction, though a real polycrystal needs the harder ones too."}, {"for": ["Co (fcc)", "Ni (fcc)", "Pt (fcc)"], "about": "Each activation energy counts from the lowest state in its own cell, so a boundary that binds the mover can have a higher one than the crystal and still carry more. H, B, C, N and O were made to travel only as interstitials. This sort missed its lab check, of activation energies in metals. Differences between guests in one metal were off by 0.41 eV, or 148% of their measured size. Differences between metals' self-diffusion were off by 0.50 eV, or 54% of their measured size. Most guests' measurements are of the triple product, which includes segregation, and were compared with the route's top over the guest in the perfect crystal. The median of three of our higher-energy boundaries stood for a polycrystal. Each was taken in its easiest direction, though a real polycrystal needs the harder ones too."}], "members": [{"member": "Al (fcc)", "r²SCAN": 0.98, "PBEsol": 0.93, "RPBE": 0.83}, {"member": "Co (fcc)"}, {"member": "Ni (fcc)"}, {"member": "Cu (fcc)", "r²SCAN": 1.16, "PBEsol": 1.26, "RPBE": 0.99}, {"member": "Nb (bcc)", "r²SCAN": 2.93, "PBEsol": 2.93, "RPBE": 2.7}, {"member": "Mo (bcc)", "r²SCAN": 3.82, "PBEsol": 3.74, "RPBE": 3.46}, {"member": "Rh (fcc)", "r²SCAN": 2.25, "PBEsol": 2.48, "RPBE": 2.06}, {"member": "Ta (bcc)", "r²SCAN": 3.17, "PBEsol": 3.15, "RPBE": 2.89}, {"member": "W (bcc)", "r²SCAN": 4.6, "PBEsol": 4.45, "RPBE": 4.17}, {"member": "Ir (fcc)", "r²SCAN": 2.66, "PBEsol": 2.92, "RPBE": 2.46}, {"member": "Pt (fcc)"}]}, {"quantity": "activation energy in the easiest direction less the perfect crystal's, in eV", "methods_and_checks": [{"for": ["Al (fcc)", "Cu (fcc)", "Nb (bcc)", "Mo (bcc)", "Rh (fcc)", "Ta (bcc)", "W (bcc)", "Ir (fcc)"], "about": "r²SCAN forms and saddles in the DFT code, from a learned potential's search, with the other methods as single points on those structures, scaled to their own lattices. They're at 0 K, with one defect in a small periodic cell. Each activation energy counts from the lowest state in its own cell, so a boundary that binds the mover can have a higher one than the crystal and still carry more. H, B, C, N and O were made to travel only as interstitials. This sort missed its lab check, of activation energies in metals. Differences between guests in one metal were off by 0.41 eV, or 148% of their measured size. Differences between metals' self-diffusion were off by 0.50 eV, or 54% of their measured size. Most guests' measurements are of the triple product, which includes segregation, and were compared with the route's top over the guest in the perfect crystal. The median of three of our higher-energy boundaries stood for a polycrystal. Each was taken in its easiest direction, though a real polycrystal needs the harder ones too."}, {"for": ["Co (fcc)", "Ni (fcc)", "Pt (fcc)"], "about": "Each activation energy counts from the lowest state in its own cell, so a boundary that binds the mover can have a higher one than the crystal and still carry more. H, B, C, N and O were made to travel only as interstitials. This sort missed its lab check, of activation energies in metals. Differences between guests in one metal were off by 0.41 eV, or 148% of their measured size. Differences between metals' self-diffusion were off by 0.50 eV, or 54% of their measured size. Most guests' measurements are of the triple product, which includes segregation, and were compared with the route's top over the guest in the perfect crystal. The median of three of our higher-energy boundaries stood for a polycrystal. Each was taken in its easiest direction, though a real polycrystal needs the harder ones too."}], "members": [{"member": "Al (fcc)", "r²SCAN": -0.53, "PBEsol": -0.46, "RPBE": -0.41}, {"member": "Co (fcc)"}, {"member": "Ni (fcc)"}, {"member": "Cu (fcc)", "r²SCAN": -0.8, "PBEsol": -0.81, "RPBE": -0.7}, {"member": "Nb (bcc)", "r²SCAN": -0.29, "PBEsol": -0.33, "RPBE": -0.37}, {"member": "Mo (bcc)", "r²SCAN": -0.6, "PBEsol": -0.49, "RPBE": -0.49}, {"member": "Rh (fcc)", "r²SCAN": -1.45, "PBEsol": -1.6, "RPBE": -1.38}, {"member": "Ta (bcc)", "r²SCAN": -0.72, "PBEsol": -0.69, "RPBE": -0.69}, {"member": "W (bcc)", "r²SCAN": -0.89, "PBEsol": -0.69, "RPBE": -0.7}, {"member": "Ir (fcc)", "r²SCAN": -1.66, "PBEsol": -1.79, "RPBE": -1.61}, {"member": "Pt (fcc)"}]}]}